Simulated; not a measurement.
{"formula": "Sr9Ge3N2", "space_group": "P-3m1", "property": "orbital make-up of the electronic states", "method": {"name": "r²SCAN, with Löwdin's projections of the states", "program": "our DFT code", "known_error": "In our tests on 61 crystals, our DFT code and VASP agreed within 0.05 eV on a centre and 1 point on a share nine times in ten, but another choice of orbitals often changes a share by 10 to 60% of itself, and typically moves a centre by 0.1 eV, or by 0.3 for an early metal's d and 0.7 for a metal's p."}, "notes": ["Our DFT code projects the states on free atoms' orbitals, made orthogonal by Löwdin's method, and our own script averages over energy, so counts and shares are approximate.", "A shell's centre is the mean energy of the middle 80% of its filled states, over all its element's atoms, and its marks are the means around their 10% and 90% points. Its count includes its share of the bonds, so a formally empty shell has one too.", "What a shell has below the lowest energy that is counted, as in the 2s bands of N, O and F, is left out, so its count can be short.", "Energies are from the Fermi level, and states are counted down to −12 eV, or −17 for Ge 4s. A shell may have gaps between its marks, so its centre is a mean and needn't be a level. Weight in a distant band can pull a mark far out, and the centre too.", "Densities of states are of both spins, and are converged to about 5%, except beside narrow peaks and in dips. Those at the Fermi level are averaged over about 0.1 eV, so beside a steep edge they take in its tail.", "The rest of the states lies in shells that aren't named, such as most elements' outer s, or in no orbital, as between the atoms. Most metals' empty p shells aren't projected on, so their neighbours' counts and shares take in part of that weight.", "The empty d shell of Sr is projected on for the shares, and not for the counts.", "The d shell of Sr is wide enough to take in part of the neighbours' states, so its weight at the Fermi level can be too high.", "The remaining notes are on the crystal's structure and ground state.", "r²SCAN can give a metal moments that are too large, or that the real one lacks, and can choose the wrong order."], "values": {"filled_shells": {"Ge 4s": {"electrons_per_atom": 1.8, "centre_eV": -6.9, "lower_mark_eV": -7.1, "upper_mark_eV": -6.4}, "Ge 4p": {"electrons_per_atom": 4.2, "centre_eV": -0.61, "lower_mark_eV": -1.5, "upper_mark_eV": -0.1}, "N 2p": {"electrons_per_atom": 4.9, "centre_eV": -1.65, "lower_mark_eV": -2.3, "upper_mark_eV": -0.9}}, "states_at_the_fermi_level_per_eV_per_atom": 0.47, "mean_states_per_eV_per_atom_in_ranges_from_the_fermi_level": {"−1.5 to 0 eV": 0.97, "−0.3 to 0 eV": 1.13, "0 to 0.3 eV": 0.22, "0 to 1.5 eV": 0.11}, "shares_at_the_fermi_level_percent": {"Ge 4p": 53, "Sr 4d": 38, "N 2p": 3, "the rest": 6}, "states_at_the_fermi_level_per_eV_per_atom_of_its_element": {"Sr 4d": 0.27, "Ge 4s": 0.004, "Ge 4p": 1.16, "N 2p": 0.089}}, "structure": {"cell": {"a": 7.279, "c": 8.94}, "sites": [["Sr", "3e", 0.5, 0, 0], ["Sr", "6i", 0.1729, 0.8271, 0.3246], ["Ge", "1a", 0, 0, 0], ["Ge", "2d", "1/3", "2/3", 0.6616], ["N", "2d", "1/3", "2/3", 0.1719]], "relaxed_in": "r²SCAN", "starting_structure": "a guess, made by putting other elements into a known structure and scaling its cell"}, "ground_state": {"method": "r²SCAN", "program": "our DFT code", "energy_above_hull_meV_per_atom": 33, "magnetic_order": "ferromagnetic"}, "notes_on_the_results": {"notes": ["Within 1.5 eV of the Fermi level the density of states, per eV and atom and averaged over about 0.1 eV, is highest (1.46) at −0.30 eV. It stays above half of that from −1.13 to −0.03 eV. Unaveraged, it is under 0.002, as in a gap or a very light band, from about +0.48 to +0.88 eV."]}, "run_times": {"this_property": ["Our DFT code, r²SCAN single point with density of states, 2 runs (14 atoms, 144 k-points, 968-point k-mesh for the density of states, spin-polarised): 65 to 78 s each on 16 vCPUs (AMD EPYC).", "Of these, the runs added for the analysis of the shells (methods run: r²SCAN) used 17 vCPU-minutes.", "Of these, the runs added for the analysis of the Fermi level (methods run: r²SCAN) used 21 vCPU-minutes.", "A calculation may also rest on runs that weren't added for it."]}}